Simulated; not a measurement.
{"title": "Electromigration through the bulk of Re2Al: activation energies and diffusion coefficients", "crystal": {"formula": "Re2Al", "structure": "C11b", "space group": "I4/mmm (139)", "r²SCAN conventional cell's edges in Å, and its angles": [2.984, 2.984, 9.567, 90.0, 90.0, 90.0]}, "method": "Plane-wave PAW DFT in our DFT code, in a periodic cell of 96 sites, at the perfect crystal's lattice at 0 K, with no spin–orbit coupling or zero-point energy. The learned potential PET-MAD proposed the starting structures, and gives none of the values. Structures and vibrations are r²SCAN's, without spin, with 0.25 eV of Gaussian smearing and k-points about 0.21 Å⁻¹ apart. Energies are single points on an interpolated mesh that is three times as fine, extrapolated from 0.15 eV of smearing to none, each with a search for lower electronic and magnetic states at 0.37 Å⁻¹. PBEsol and RPBE take those structures, scaled to their own volumes of the crystal. The smooth cutoff's middle is 420 eV in r²SCAN and 360 eV in the others. Each energy is corrected to zero pressure, by r²SCAN's stress and bulk modulus. Saddles are from climbing-image elastic bands, and each carrier counts only the lowest routes that were found.", "lab_check": "This method missed its lab check. The main method differed from the measured values of 12 energies of vacancies' formation and migration by 12% on average; 5 elements' activation energies of self-diffusion by 3% on average; 5 elements' diffusion coefficients at high temperatures by a factor of 6.9 on average (all too low); 7 tracers' activation energies in compounds by 27% on average (5 too high); and 4 tracers' diffusion coefficients in compounds by a factor of 110 on average (all too low). Those are in Al, Co, Cu, Mo, MoSi2, Ni2Si, Ni3Al, NiAl, TiAl and W, and we found no firm value for Ru, Rh or Ir. Only the compounds' tracers were outside our limits. Compounds were taken as exactly stoichiometric, though a slight excess of one element can move their energies by more than these misses.", "our_tests": "In r²SCAN, in five or six crystals of high symmetry, cells of over twice the size moved 24 single defects' formation energies by 2% on average (0.13 eV at most), and 10 vacancies' barriers by 2% (0.08 eV). One of those cells' 9 searches for an interstitial missed its lowest form, by 0.2 eV. Denser k-points moved such energies by under 1% on average, and prefactors by up to threefold. A second search, on another potential, repeated 20 of 20 defects' barriers, and VASP's single points differed on 13 by under 1% on average (0.04 eV at most). A search can still miss a lower form or route. ", "about": "A current moves atoms by biasing their diffusion, and this gives that diffusion through the bulk, from the listed carriers alone. Their walks' count of parallel paths can be threefold off. A narrow line's surfaces and boundaries are usually faster. An activation energy is the slope of an Arrhenius plot at 300 °C, and includes the carrier's formation. An element's D is its drift speed under a unit force on its atoms, times kT. It counts only net transport. Cycles that swap like atoms add nothing to it, so a tracer can diffuse many times faster, with a lower activation energy. The faster element's drift first changes the composition, while a void needs whole formula units to leave, whose D is that with the composition kept. The divacancy has one vacancy of each element, and an antisite's vacancy is on the sites that the antisite has joined. Defects are dilute and in equilibrium, which a real film may be far from at 400 °C or less. All methods take their entropies from r²SCAN's classical harmonic vibrations, with any under 1.0 THz raised to that, and with an even thermal expansion to first order. Electrons' and spins' entropies are left out. A compound's formation energies are effective ones: the slope of the Arrhenius plot of a defect's number at 300 °C, at a fixed composition, which is about zero for the defect that holds an excess. An excess of either element is held in solution, though a real crystal may shed it as another phase. The temperatures stand for a working chip, an accelerated test and the hottest step in making its wiring, at zero pressure. The current's force isn't calculated here.", "by composition": {"stoichiometric": {"in the basal plane": {"each carrier's activation energy at its limiting saddle, eV": {"Al vacancy": {"r²SCAN": 6.12, "PBEsol": 6.12, "RPBE": 5.59}, "Re vacancy": {"r²SCAN": 4.84, "PBEsol": 4.78, "RPBE": 4.34}, "Al antisite with a vacancy": {"r²SCAN": 5.59, "PBEsol": 5.53, "RPBE": 5.04}, "Re antisite with a vacancy": {"r²SCAN": 7.47, "PBEsol": 7.47, "RPBE": 6.86}, "divacancy": {"r²SCAN": 7.65, "PBEsol": 7.77, "RPBE": 6.99}, "Al interstitial": {"r²SCAN": 7.69, "PBEsol": 7.56, "RPBE": 7.13}, "Re interstitial": {"r²SCAN": 9.12, "PBEsol": 8.97, "RPBE": 8.45}}, "Al": {"set mainly, in r²SCAN at 300 °C, by the": "Al antisite with a vacancy", "activation energy, eV": {"r²SCAN": 5.6, "PBEsol": 5.54, "RPBE": 5.05, "spread": "0.55 eV, or 10% of their mean size"}, "r²SCAN prefactor, cm²/s": 4.0, "r²SCAN activation volume, in atoms' volumes": 1.09, "log10 of D, in cm²/s": {"100 °C": {"r²SCAN": -75.0, "PBEsol": -74.2, "RPBE": -67.6, "spread": 7.4}, "300 °C": {"r²SCAN": -48.7, "PBEsol": -48.1, "RPBE": -43.9, "spread": 4.8}, "400 °C": {"r²SCAN": -41.3, "PBEsol": -40.9, "RPBE": -37.3, "spread": 4.0}}}, "Re": {"set mainly, in r²SCAN at 300 °C, by the": "Re vacancy", "activation energy, eV": {"r²SCAN": 4.84, "PBEsol": 4.78, "RPBE": 4.34, "spread": "0.50 eV, or 11% of their mean size"}, "r²SCAN prefactor, with an assumed frequency, cm²/s": 0.3, "r²SCAN activation volume, in atoms' volumes": 1.03}, "whole formula units": {"set mainly, in r²SCAN at 300 °C, by the": "Al antisite with a vacancy", "activation energy, eV": {"r²SCAN": 5.6, "PBEsol": 5.54, "RPBE": 5.05, "spread": "0.55 eV, or 10% of their mean size"}, "r²SCAN prefactor, cm²/s": 10.0, "r²SCAN activation volume, in atoms' volumes": 1.09, "log10 of D, in cm²/s": {"100 °C": {"r²SCAN": -74.6, "PBEsol": -73.7, "RPBE": -67.2, "spread": 7.4}, "300 °C": {"r²SCAN": -48.2, "PBEsol": -47.7, "RPBE": -43.4, "spread": 4.8}, "400 °C": {"r²SCAN": -40.9, "PBEsol": -40.4}}}}, "along c": {"each carrier's activation energy at its limiting saddle, eV": {"Al vacancy": "no route found", "Re vacancy": {"r²SCAN": 6.48, "PBEsol": 6.45, "RPBE": 5.93}, "Al antisite with a vacancy": {"r²SCAN": 7.49, "PBEsol": 7.47, "RPBE": 6.92}, "Re antisite with a vacancy": {"r²SCAN": 8.82, "PBEsol": 8.77, "RPBE": 8.07}, "divacancy": {"r²SCAN": 10.0, "PBEsol": 10.11, "RPBE": 9.18}, "Al interstitial": {"r²SCAN": 8.79, "PBEsol": 8.57, "RPBE": 8.22}, "Re interstitial": {"r²SCAN": 9.13, "PBEsol": 8.97, "RPBE": 8.45}}, "Al": {"set mainly, in r²SCAN at 300 °C, by the": "Al antisite with a vacancy", "activation energy, eV": {"r²SCAN": 7.51, "PBEsol": 7.48, "RPBE": 6.93, "spread": "0.58 eV, or 8% of their mean size"}, "r²SCAN prefactor, cm²/s": 200.0, "r²SCAN activation volume, in atoms' volumes": 0.89, "log10 of D, in cm²/s": {"100 °C": {"r²SCAN": -99.1, "PBEsol": -98.7, "RPBE": -91.2, "spread": 7.9}, "300 °C": {"r²SCAN": -63.7, "PBEsol": -63.4}, "400 °C": {"r²SCAN": -53.9, "PBEsol": -53.7, "RPBE": -49.5, "spread": 4.4}}}, "Re": {"set mainly, in r²SCAN at 300 °C, by the": "Re vacancy", "activation energy, eV": {"r²SCAN": 6.48, "PBEsol": 6.45, "RPBE": 5.93, "spread": "0.55 eV, or 9% of their mean size"}, "r²SCAN prefactor, cm²/s": 10.0, "r²SCAN activation volume, in atoms' volumes": 0.89, "log10 of D, in cm²/s": {"100 °C": {"r²SCAN": -86.5, "PBEsol": -86.0, "RPBE": -79.1, "spread": 7.4}, "300 °C": {"r²SCAN": -56.0, "PBEsol": -55.6, "RPBE": -51.1, "spread": 4.9}, "400 °C": {"r²SCAN": -47.5, "PBEsol": -47.2, "RPBE": -43.4, "spread": 4.1}}}, "whole formula units": {"set mainly, in r²SCAN at 300 °C, by the": "Al antisite with a vacancy", "activation energy, eV": {"r²SCAN": 7.51, "PBEsol": 7.48, "RPBE": 6.93, "spread": "0.58 eV, or 8% of their mean size"}, "r²SCAN prefactor, cm²/s": 600.0, "r²SCAN activation volume, in atoms' volumes": 0.89, "log10 of D, in cm²/s": {"100 °C": {"r²SCAN": -98.6, "PBEsol": -98.2, "RPBE": -90.7, "spread": 7.9}, "300 °C": {"r²SCAN": -63.2, "PBEsol": -63.0, "RPBE": -58.1, "spread": 5.1}, "400 °C": {"r²SCAN": -53.4, "PBEsol": -53.2, "RPBE": -49.0, "spread": 4.4}}}}}, "0.2 at.% more Al": {"in the basal plane": {"each carrier's activation energy at its limiting saddle, eV": {"Al vacancy": {"r²SCAN": 7.05, "PBEsol": 7.06, "RPBE": 6.47}, "Re vacancy": {"r²SCAN": 4.38, "PBEsol": 4.31, "RPBE": 3.9}, "Al antisite with a vacancy": {"r²SCAN": 3.75, "PBEsol": 3.65, "RPBE": 3.27}, "Re antisite with a vacancy": {"r²SCAN": 9.79, "PBEsol": 9.82, "RPBE": 9.07}, "divacancy": {"r²SCAN": 8.12, "PBEsol": 8.24, "RPBE": 7.43}, "Al interstitial": {"r²SCAN": 6.77, "PBEsol": 6.62, "RPBE": 6.25}, "Re interstitial": {"r²SCAN": 9.58, "PBEsol": 9.44, "RPBE": 8.89}}, "Al": {"set mainly, in r²SCAN at 300 °C, by the": "Al antisite with a vacancy", "activation energy, eV": {"r²SCAN": 3.75, "PBEsol": 3.66, "RPBE": 3.28, "spread": "0.47 eV, or 13% of their mean size"}, "r²SCAN prefactor, cm²/s": 0.0002, "r²SCAN activation volume, in atoms' volumes": 0.97, "log10 of D, in cm²/s": {"100 °C": {"r²SCAN": -54.2, "PBEsol": -53.0, "RPBE": -47.9, "spread": 6.3}, "300 °C": {"r²SCAN": -36.6, "PBEsol": -35.8, "RPBE": -32.5, "spread": 4.1}, "400 °C": {"r²SCAN": -31.7, "PBEsol": -31.0, "RPBE": -28.2, "spread": 3.5}}}, "Re": {"set mainly, in r²SCAN at 300 °C, by the": "Al antisite with a vacancy", "activation energy, eV": {"r²SCAN": 3.75, "PBEsol": 3.66, "RPBE": 3.28, "spread": "0.47 eV, or 13% of their mean size"}, "r²SCAN prefactor, cm²/s": 0.0005, "r²SCAN activation volume, in atoms' volumes": 0.97, "log10 of D, in cm²/s": {"100 °C": {"r²SCAN": -53.9, "PBEsol": -52.7, "RPBE": -47.6, "spread": 6.3}, "300 °C": {"PBEsol": -35.5, "RPBE": -32.2}, "400 °C": {"r²SCAN": -31.4, "PBEsol": -30.7, "RPBE": -27.9, "spread": 3.5}}}, "whole formula units": {"set mainly, in r²SCAN at 300 °C, by the": "Re vacancy", "activation energy, eV": {"r²SCAN": 4.38, "PBEsol": 4.31, "RPBE": 3.9, "spread": "0.48 eV, or 12% of their mean size"}, "r²SCAN prefactor, with an assumed frequency, cm²/s": 0.009, "r²SCAN activation volume, in atoms' volumes": 1.0}}, "along c": {"each carrier's activation energy at its limiting saddle, eV": {"Al vacancy": "no route found", "Re vacancy": {"r²SCAN": 6.02, "PBEsol": 5.98, "RPBE": 5.49}, "Al antisite with a vacancy": {"r²SCAN": 5.65, "PBEsol": 5.59, "RPBE": 5.15}, "Re antisite with a vacancy": {"r²SCAN": 11.13, "PBEsol": 11.12, "RPBE": 10.28}, "divacancy": {"r²SCAN": 10.46, "PBEsol": 10.58, "RPBE": 9.62}, "Al interstitial": {"r²SCAN": 7.87, "PBEsol": 7.63, "RPBE": 7.34}, "Re interstitial": {"r²SCAN": 9.59, "PBEsol": 9.44, "RPBE": 8.89}}, "Al": {"set mainly, in r²SCAN at 300 °C, by the": "Al antisite with a vacancy", "activation energy, eV": {"r²SCAN": 5.66, "PBEsol": 5.6, "RPBE": 5.16, "spread": "0.50 eV, or 9% of their mean size"}, "r²SCAN prefactor, cm²/s": 0.01, "r²SCAN activation volume, in atoms' volumes": 0.78, "log10 of D, in cm²/s": {"100 °C": {"r²SCAN": -78.3, "PBEsol": -77.5, "RPBE": -71.5, "spread": 6.8}, "300 °C": {"r²SCAN": -51.6, "PBEsol": -51.1, "RPBE": -47.2, "spread": 4.4}, "400 °C": {"r²SCAN": -44.2, "PBEsol": -43.8, "RPBE": -40.4, "spread": 3.8}}}, "Re": {"set mainly, in r²SCAN at 300 °C, by the": "Al antisite with a vacancy", "activation energy, eV": {"r²SCAN": 5.67, "PBEsol": 5.61, "RPBE": 5.17, "spread": "0.49 eV, or 9% of their mean size"}, "r²SCAN prefactor, cm²/s": 0.03, "r²SCAN activation volume, in atoms' volumes": 0.78, "log10 of D, in cm²/s": {"100 °C": {"r²SCAN": -78.0, "PBEsol": -77.2}, "300 °C": {"r²SCAN": -51.3, "PBEsol": -50.8, "RPBE": -46.9, "spread": 4.4}, "400 °C": {"r²SCAN": -43.9, "PBEsol": -43.4, "RPBE": -40.1, "spread": 3.8}}}, "whole formula units": {"set mainly, in r²SCAN at 300 °C, by the": "Re vacancy", "activation energy, eV": {"r²SCAN": 6.02, "PBEsol": 5.98, "RPBE": 5.49, "spread": "0.53 eV, or 9% of their mean size"}, "r²SCAN prefactor, cm²/s": 0.4, "r²SCAN activation volume, in atoms' volumes": 0.86, "log10 of D, in cm²/s": {"100 °C": {"r²SCAN": -81.7, "PBEsol": -81.2, "RPBE": -74.6, "spread": 7.1}, "300 °C": {"r²SCAN": -53.4, "PBEsol": -53.0, "RPBE": -48.7, "spread": 4.7}, "400 °C": {"r²SCAN": -45.5, "PBEsol": -45.2, "RPBE": -41.5, "spread": 4.0}}}}}, "0.2 at.% more Re": {"in the basal plane": {"each carrier's activation energy at its limiting saddle, eV": {"Al vacancy": {"r²SCAN": 5.2, "PBEsol": 5.18, "RPBE": 4.7}, "Re vacancy": {"r²SCAN": 5.31, "PBEsol": 5.25, "RPBE": 4.78}, "Al antisite with a vacancy": {"r²SCAN": 7.44, "PBEsol": 7.41, "RPBE": 6.8}, "Re antisite with a vacancy": {"r²SCAN": 5.16, "PBEsol": 5.12, "RPBE": 4.66}, "divacancy": {"r²SCAN": 7.19, "PBEsol": 7.3, "RPBE": 6.55}, "Al interstitial": {"r²SCAN": 8.62, "PBEsol": 8.5, "RPBE": 8.01}, "Re interstitial": {"r²SCAN": 8.66, "PBEsol": 8.5, "RPBE": 8.01}}, "Al": {"set mainly, in r²SCAN at 300 °C, by the": "Al vacancy", "activation energy, eV": {"r²SCAN": 5.2, "PBEsol": 5.17, "RPBE": 4.7, "spread": "0.50 eV, or 10% of their mean size"}, "r²SCAN prefactor, cm²/s": 0.002, "r²SCAN activation volume, in atoms' volumes": 1.23, "log10 of D, in cm²/s": {"100 °C": {"r²SCAN": -72.9, "PBEsol": -72.5, "RPBE": -66.1, "spread": 6.8}, "300 °C": {"r²SCAN": -48.4, "PBEsol": -48.1, "RPBE": -44.0, "spread": 4.4}, "400 °C": {"PBEsol": -41.4, "RPBE": -37.8}}}, "Re": {"set mainly, in r²SCAN at 300 °C, by the": "Re vacancy", "activation energy, eV": {"r²SCAN": 5.31, "PBEsol": 5.25, "RPBE": 4.78, "spread": "0.52 eV, or 10% of their mean size"}, "r²SCAN prefactor, with an assumed frequency, cm²/s": 3.0, "r²SCAN activation volume, in atoms' volumes": 1.06}, "whole formula units": {"set mainly, in r²SCAN at 300 °C, by the": "Al vacancy", "activation energy, eV": {"r²SCAN": 5.2, "PBEsol": 5.17, "RPBE": 4.7, "spread": "0.50 eV, or 10% of their mean size"}, "r²SCAN prefactor, cm²/s": 0.007, "r²SCAN activation volume, in atoms' volumes": 1.22, "log10 of D, in cm²/s": {"100 °C": {"r²SCAN": -72.4, "PBEsol": -72.1, "RPBE": -65.7, "spread": 6.7}, "300 °C": {"r²SCAN": -47.9, "PBEsol": -47.7, "RPBE": -43.5, "spread": 4.4}, "400 °C": {"r²SCAN": -41.1, "PBEsol": -40.9, "RPBE": -37.4, "spread": 3.7}}}}, "along c": {"each carrier's activation energy at its limiting saddle, eV": {"Al vacancy": "no route found", "Re vacancy": {"r²SCAN": 6.95, "PBEsol": 6.92, "RPBE": 6.38}, "Al antisite with a vacancy": {"r²SCAN": 9.34, "PBEsol": 9.35, "RPBE": 8.69}, "Re antisite with a vacancy": {"r²SCAN": 6.51, "PBEsol": 6.42, "RPBE": 5.86}, "divacancy": {"r²SCAN": 9.54, "PBEsol": 9.64, "RPBE": 8.74}, "Al interstitial": {"r²SCAN": 9.72, "PBEsol": 9.51, "RPBE": 9.1}, "Re interstitial": {"r²SCAN": 8.66, "PBEsol": 8.5, "RPBE": 8.01}}, "Al": {"set mainly, in r²SCAN at 300 °C, by the": "Re antisite with a vacancy", "activation energy, eV": {"r²SCAN": 6.51, "PBEsol": 6.42, "RPBE": 5.86, "spread": "0.65 eV, or 10% of their mean size"}, "r²SCAN prefactor, cm²/s": 0.2, "r²SCAN activation volume, in atoms' volumes": 1.09}, "Re": {"set mainly, in r²SCAN at 300 °C, by the": "Re antisite with a vacancy", "shares in that control, as d ln D / d ln(the carrier's rate)": {"Re vacancy": 0.4, "Re antisite with a vacancy": 0.6}, "activation energy, eV": {"r²SCAN": 6.68, "PBEsol": 6.51, "RPBE": 5.93, "spread": "0.76 eV, or 12% of their mean size"}, "r²SCAN prefactor, cm²/s": 2.0, "r²SCAN activation volume, in atoms' volumes": 1.02}, "whole formula units": {"set mainly, in r²SCAN at 300 °C, by the": "Re vacancy", "activation energy, eV": {"r²SCAN": 6.93, "PBEsol": 6.91, "RPBE": 6.37, "spread": "0.56 eV, or 8% of their mean size"}, "r²SCAN prefactor, cm²/s": 90.0, "r²SCAN activation volume, in atoms' volumes": 0.92, "log10 of D, in cm²/s": {"100 °C": {"r²SCAN": -91.7, "PBEsol": -91.4, "RPBE": -84.0, "spread": 7.7}, "300 °C": {"r²SCAN": -59.0, "PBEsol": -58.8, "RPBE": -54.0, "spread": 5.0}, "400 °C": {"r²SCAN": -50.0, "PBEsol": -49.7}}}}}}, "for reference, copper, calculated alike": {"set mainly, in r²SCAN at 300 °C, by the": "Cu vacancy", "activation energy, eV": {"r²SCAN": 1.96, "PBEsol": 2.07, "RPBE": 1.68, "spread": "0.39 eV, or 20% of their mean size"}, "r²SCAN prefactor, cm²/s": 0.05, "r²SCAN activation volume, in atoms' volumes": 0.83, "log10 of D, in cm²/s": {"100 °C": {"r²SCAN": -27.8, "PBEsol": -29.3, "RPBE": -24.1, "spread": 5.2}, "300 °C": {"r²SCAN": -18.6, "PBEsol": -19.5, "RPBE": -16.1, "spread": 3.4}, "400 °C": {"r²SCAN": -16.0, "PBEsol": -16.8, "RPBE": -13.9, "spread": 2.9}}}, "doubts": ["Some of these results are doubtful; see the notes after them."], "notes_on_the_results": {"doubts": ["For the Re vacancy: A limiting hop's top has no unstable mode, so it's a flat shoulder or a shallow well, and the saddle lies a little higher.", "For the Al antisite with a vacancy: The potential's search left paths untried or unsettled that might be lower along c.", "For the Re antisite with a vacancy: One of its main hops, in some method, has a prefactor that is about a hundredfold or more from our hops' median. We haven't tested whether the harmonic approximation holds there, so what it carries may be far off.", "For the divacancy: The potential's search left paths untried or unsettled that might be lower.", "For the Al interstitial: The potential's search left paths untried or unsettled that might be lower.", "For the Re interstitial: The potential's search left paths untried or unsettled that might be lower."]}}